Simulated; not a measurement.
{"series": "Ru clusters on bare GaAs(110)", "what_changes": "the number of atoms", "about": "These values are gathered from the members' own records, and the series may have further members that aren't given here. A pair of members is compared in the methods that have both. The methods disagree on it if two put it in opposite orders, each by more than any stated margin, and it's otherwise too close to tell if one is within that margin. Signs are counted likewise. A percentage is null where the mean size is within the margin. Agreement between methods doesn't show that they're right.", "quantities": [{"quantity": "energy per atom over the bulk metal, in eV", "methods_and_checks": ["Slab DFT in our DFT code, on the lowest flat and heaped clusters that a search with learned potentials and DFT found. Each semilocal method relaxed those, and any hybrid's or VASP's values are single points. A positive binding is a gain. One that breaks or much stretches a bond of the slab counts as reacted, and is used only where no other was found, or where most clusters react. A cluster is heaped if an atom sits on top of others, or stands over 1.2 Å above one and clearly further from the slab, so an upright one counts. Any other is called flat, and can be tilted, puckered or even three-dimensional. Either may be a saddle. This method missed our own marks against measurements. In r²SCAN+rVV10, dimers' binding on metals had a median error of 47% (0.09 eV; always guessing the measured median gives 34%), too strong in 6 of 14, with the right sign in 10 of 11 changes over 0.1 eV. Lone atoms' binding, nearly all on metals, had a median error of 26% (0.53 eV; always guessing the measured median gives 15%), too strong in 21 of 26, with the right sign in 48 of 62 changes over 0.1 eV. Whether the flat cluster of six is the lower gave the observed wetting in 50 of 59 pairs, and wrongly said 'wets' in 9 and 'does not wet' in 0, while guessing that metals alone are wetted gets 50. No nitride, silica or passivated face was among these. The search can miss a form's lowest cluster, and the slab, its mesh or a sheet's cell can be too small. A search of twice the effort from another seed, on 25 random pairs whose surface mostly stays intact, ended over 0.1 eV lower for 8 of 129 structures and as much higher for 1 (by at most 1.2 eV, or 11% of that one's binding against free atoms). It found 6 forms that the first hadn't, and missed 3. With a denser mesh (and a metal one layer thicker) or a wider sheet, the binding per atom of 12 clusters of four against free atoms moved by at most 0.09 eV (2%). Heaped less flat moved by at most 0.11 eV (10% of its mean size), but for one case whose new search missed the lowest heap, by 2.0 eV."], "members": [{"member": "2 atoms", "note": "In HSE06+D3(BJ) a structure is from another search. The surface reacts, and a lower structure may well have been missed.", "r²SCAN+rVV10": 1.55, "PBEsol": 1.29, "rev-vdW-DF2": 1.35}, {"member": "3 atoms", "note": "In HSE06+D3(BJ) a structure is from another search. The surface reacts, and a lower structure may well have been missed.", "r²SCAN+rVV10": 1.4, "PBEsol": 1.17, "rev-vdW-DF2": 1.3}], "agreement": {"margin": 0.04, "all methods": {"on_each_member's_sign": {"agree": 2, "disagree": 0}, "on_each_pair's_order": {"agree": 1, "disagree": 0}}, "PBEsol against r²SCAN+rVV10": {"on_each_member's_sign": {"agree": 2, "disagree": 0}, "on_each_pair's_order": {"agree": 1, "disagree": 0}, "mean_difference": -0.245, "mean_absolute_difference_as_percent_of_the_mean_size": 16.6, "mean_absolute_difference_in_changes_between_members_as_percent_of_their_mean_size": 20.0}, "rev-vdW-DF2 against r²SCAN+rVV10": {"on_each_member's_sign": {"agree": 2, "disagree": 0}, "on_each_pair's_order": {"agree": 1, "disagree": 0}, "mean_difference": -0.15, "mean_absolute_difference_as_percent_of_the_mean_size": 10.2, "mean_absolute_difference_in_changes_between_members_as_percent_of_their_mean_size": 66.7}}}]}